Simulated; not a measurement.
{"material": "Fm-3m CaO(100) on P6₃mc GaN(11-20)", "family": "junctions of semiconductors and insulators", "design": {"substrate": "GaN", "film": "CaO", "fit": 1}, "method": "One abrupt interface between two stoichiometric slabs in vacuum, at 0 K, with the film strained to the substrate. Indices are on the axes of each space group's standard setting. Each crystal was relaxed beforehand in r²SCAN+rVV10 in VASP. The learned potential PET-MAD ranked its faces and endings, and with D3 chose the arrangement, and but for magnetic metals and some other magnets set the film's thinning and inner displacements and each slab's far face, which DFT holds as they are. r²SCAN+rVV10 in our DFT code (PAW, 480 eV, dipole correction) relaxed up to 6 Å on each side of the interface, and the same atoms of each slab alone, for up to three pairs of endings. The values are those of the pair with the highest work of separation less the cost of its two cuts, which is the potential's less what the bare slabs gain in DFT. Band edges are those of the unstrained bulk crystals in HSE06, plus any spin–orbit shift from r²SCAN in VASP, lined up by the atoms' potentials in each slab's middle, and followed to the interface along any field there.", "check_against_measurements": {"summary": "The valence offsets were compared with published measurements on 103 pairs, whatever face was measured, and the conduction offsets on 40, many of them derived from measured gaps. They were 0.91 and 0.93 eV off (root mean square). Half of the valence offsets were within 0.38 eV, but 19 missed by over 1 eV, and the worst by 3.9 eV. Sorted afterwards, those with a face that is said to be made neutral by a partly filled plane, or with a warning of a field, did no better than predicting no change, and those with a gap of over 6 eV were about 1.2 eV off. The work and the dipole are unchecked. About a fifth of the library was added after this comparison: most of its magnets, ordered alloys and semimetals, every crystal of over 24 atoms, and those with Pr, Nd or a noble gas.", "properties": {"valence offset": {"bar": "missed, with a mean error in a change of 0.92 eV, against a bar of 0.35 and 1.76 for predicting no change", "least_change_taken_as_resolved": "0.95 eV"}, "conduction offset": {"bar": "missed, with a mean error in a change of 0.70 eV, against a bar of 0.35 and 1.42 for predicting no change", "least_change_taken_as_resolved": "0.95 eV"}}}, "known_limit": "Our DFT code often warns that a k-mesh, which is shifted off Γ, lacks the crystal's symmetry. For 107 bulk crystals with that warning, the HSE06 gaps were within 0.1 eV of VASP's. Its effect on the slabs is untested.", "warnings": ["Nothing tests how far the two crystals would react in time, or whether this interface could be grown. Other faces, endings or oxygen contents can give very different values."], "substrate": {"formula": "GaN", "space_group": "P6_3mc", "lattice_lengths_A": [3.182, 3.182, 5.183], "face": "(11-20)", "cells_in_the_ending": 1, "outer_planes_before_relaxing": "Ga₂N₂, Ga₂N₂ at 1.6 Å", "on_the_relaxed_bare_face": "each element's outermost atom lies at a depth of 0.0 Å for N and 0.2 Å for Ga", "hse06_gap_eV": 3.2, "r2scan_rvv10_gap_without_spin_orbit_coupling_eV": 2.32, "spin_orbit_coupling_included": true, "bare_ionisation_energy_eV": 6.63, "bare_electron_affinity_eV": 3.43}, "film": {"formula": "CaO", "space_group": "Fm-3m", "lattice_lengths_A": [4.793, 4.793, 4.793], "face": "(100)", "cells_in_the_ending": 1, "outer_planes_before_relaxing": "CaO, CaO at 2.4 Å", "on_the_relaxed_bare_face": "each element's outermost atom lies at a depth of 0.0 Å for Ca and 0.0 Å for O", "note": "The lattice lengths are the unstrained crystal's, and the bare levels the strained film's.", "hse06_gap_eV": 5.31, "r2scan_rvv10_gap_without_spin_orbit_coupling_eV": 4.16, "spin_orbit_coupling_included": false, "bare_ionisation_energy_eV": 5.18, "bare_electron_affinity_eV": -0.14}, "fit": "5 cells of CaO(100) on 2 of GaN(11-20), with [031] along [1-101], in 57.1 Å² and 176 atoms; the film is strained by +2.9% and −3.3% in the plane and +0.3% along its normal", "values": {"valence_offset_eV": -0.67, "conduction_offset_eV": 1.44, "work_of_separation_J_per_m2": 0.88, "shortest_distance_across_A": 1.97, "interface_dipole_eV": -2.12, "alignment": "straddling (type I), with the lower conduction edge in GaN and the higher valence edge in GaN"}, "standard_errors": {}, "definitions": {"valence_offset_eV": "The film's valence edge less the substrate's.", "conduction_offset_eV": "The film's conduction edge less the substrate's.", "work_of_separation_J_per_m2": "The energy to part the interface into two relaxed slabs, with the film still strained.", "shortest_distance_across_A": "The shortest distance between an atom of the substrate and one of the film.", "interface_dipole_eV": "How far joining raises the film's levels against the substrate's, from where a common vacuum level puts them."}, "search": ["the learned potential PET-MAD, with D3's dispersion, relaxed 32 placings, and has a work of separation of 0.92 J/m² for this one", "GaN ends, before relaxing and in one cell of its face, in Ga₂N₂, Ga₂N₂ at 1.6 Å", "CaO ends, before relaxing and in one cell of its face, in CaO, CaO at 2.4 Å"], "other_endings": [], "bonding": "shortest distance across 1.97 Å (O–Ga, the film's atom first); contacts within 1.17 times their covalent radii and 0.7 Å of both atoms' shortest: O–Ga 3.5 per nm² at 1.97–2.03 Å, Ca–N 5.3 per nm² at 2.47–2.80 Å, Ca–Ga 3.5 per nm² at 2.94–3.00 Å", "structure": {"cell_A": [[5.183, 5.512, 0.0], [-5.183, 5.512, 0.0], [0.0, 0.0, 50.4]], "symbols": "Ga Ga N N Ga Ga N N Ga Ga N N Ga Ga N N Ga Ga N N Ga Ga N N Ga Ga N N Ga Ga N N Ga Ga N N Ga Ga N N Ga Ga N N Ga Ga N N Ga Ga N N Ga Ga N N Ga Ga N N Ga Ga N N Ga Ga N N Ga Ga N N Ga Ga N N Ga Ga N N Ga Ga N N Ga Ga N N Ga Ga N N Ga Ga N N Ca O Ca O Ca O Ca O Ca O Ca O Ca O Ca O Ca O Ca O Ca O Ca O Ca O Ca O Ca O Ca O Ca O Ca O Ca O Ca O Ca O Ca O Ca O Ca O Ca O Ca O Ca O Ca O Ca O Ca O Ca O Ca O Ca O Ca O Ca O Ca O Ca O Ca O Ca O Ca O", "substrate_atoms": 96, "positions_from_the_learned_potential_A": [[-0.13, 6.24, 7.1], [2.46, 4.78, 7.1], [-1.93, 6.45, 6.87], [0.66, 4.57, 6.87], [-0.0, 9.17, 8.42], [-2.59, 7.37, 8.42], [3.23, 3.68, 8.46], [0.64, 1.84, 8.46], [-0.01, 6.42, 10.07], [2.59, 4.6, 10.07], [-1.96, 6.44, 10.05], [0.63, 4.58, 10.05], [-0.0, 9.19, 11.64], [-2.59, 7.35, 11.64], [3.23, 3.67, 11.64], [0.64, 1.84, 11.64], [-0.0, 6.43, 13.23], [2.59, 4.59, 13.23], [-1.95, 6.43, 13.23], [0.64, 4.59, 13.23], [-0.0, 9.19, 14.82], [-2.59, 7.35, 14.82], [3.23, 3.67, 14.82], [0.64, 1.84, 14.82], [-0.0, 6.43, 16.42], [2.59, 4.59, 16.42], [-1.95, 6.43, 16.42], [0.64, 4.59, 16.42], [-0.0, 9.19, 18.01], [-2.59, 7.35, 18.01], [3.23, 3.67, 18.01], [0.64, 1.84, 18.01], [0.01, 6.44, 19.59], [2.6, 4.61, 19.59], [-1.94, 6.42, 19.57], [0.65, 4.6, 19.57], [-0.0, 9.19, 21.23], [-2.6, 7.36, 21.1], [3.23, 3.69, 21.19], [0.63, 1.81, 21.19], [0.03, 6.45, 22.76], [2.63, 4.64, 22.81], [-1.95, 6.42, 22.71], [0.68, 4.64, 22.65], [-0.1, 8.87, 24.49], [-2.78, 7.58, 23.93], [3.24, 3.65, 24.36], [0.6, 1.95, 24.3], [-0.13, 0.73, 7.1], [-2.72, 4.78, 7.1], [3.25, 6.45, 6.87], [0.66, 10.09, 6.87], [-0.0, 3.65, 8.42], [2.59, 7.37, 8.42], [-1.95, 3.68, 8.46], [0.64, 7.35, 8.46], [-0.01, 0.91, 10.07], [-2.6, 4.6, 10.07], [3.22, 6.44, 10.05], [0.63, 10.09, 10.05], [-0.0, 3.67, 11.64], [2.59, 7.35, 11.64], [-1.95, 3.67, 11.64], [0.64, 7.35, 11.64], [-0.0, 0.92, 13.23], [-2.59, 4.59, 13.23], [3.23, 6.43, 13.23], [0.64, 10.11, 13.23], [-0.0, 3.67, 14.82], [2.59, 7.35, 14.82], [-1.95, 3.67, 14.82], [0.64, 7.35, 14.82], [-0.0, 0.92, 16.42], [-2.59, 4.59, 16.42], [3.23, 6.43, 16.42], [0.64, 10.11, 16.42], [-0.0, 3.67, 18.01], [2.59, 7.35, 18.01], [-1.95, 3.67, 18.01], [0.64, 7.35, 18.01], [-0.01, 0.91, 19.59], [-2.6, 4.58, 19.59], [3.22, 6.44, 19.62], [0.63, 10.1, 19.62], [-0.0, 3.66, 21.1], [2.59, 7.36, 21.22], [-1.96, 3.69, 21.19], [0.64, 7.36, 21.17], [-0.03, 0.87, 22.82], [-2.65, 4.61, 22.79], [3.23, 6.47, 22.87], [0.6, 10.06, 22.92], [-0.19, 3.59, 23.91], [2.59, 7.48, 24.46], [-1.96, 3.78, 24.37], [0.71, 7.19, 24.35], [2.99, 7.56, 43.53], [-3.23, 4.25, 43.5], [-3.23, 4.26, 41.16], [2.99, 7.56, 41.15], [2.99, 7.56, 38.77], [-3.23, 4.25, 38.77], [-3.23, 4.25, 36.36], [2.99, 7.56, 36.36], [2.99, 7.56, 33.96], [-3.23, 4.25, 33.96], [-3.23, 4.25, 31.56], [2.99, 7.56, 31.56], [2.97, 7.54, 29.15], [-3.21, 4.2, 29.15], [-3.11, 4.46, 26.6], [2.98, 7.34, 26.39], [-4.27, 6.46, 43.53], [-0.12, 3.15, 43.5], [-0.12, 3.15, 41.16], [-4.27, 6.46, 41.15], [-4.27, 6.46, 38.77], [-0.12, 3.15, 38.77], [-0.12, 3.15, 36.36], [-4.27, 6.46, 36.36], [-4.27, 6.46, 33.96], [-0.12, 3.15, 33.96], [-0.12, 3.15, 31.56], [-4.27, 6.46, 31.56], [-4.27, 6.43, 29.19], [-0.17, 3.11, 29.16], [-0.08, 2.99, 26.79], [-4.23, 6.44, 27.0], [1.95, 4.25, 43.53], [0.91, 6.46, 43.5], [0.91, 6.46, 41.16], [1.95, 4.26, 41.15], [1.95, 4.25, 38.77], [0.91, 6.46, 38.77], [0.91, 6.46, 36.36], [1.95, 4.25, 36.36], [1.95, 4.25, 33.96], [0.91, 6.46, 33.96], [0.91, 6.46, 31.56], [1.95, 4.25, 31.56], [1.92, 4.27, 29.19], [0.91, 6.52, 29.16], [0.83, 6.32, 26.64], [1.85, 4.23, 26.97], [-0.12, 8.66, 43.53], [4.02, 5.36, 43.5], [4.02, 5.36, 41.16], [-0.12, 8.66, 41.15], [-0.12, 8.66, 38.77], [4.02, 5.36, 38.77], [4.02, 5.36, 36.36], [-0.12, 8.66, 36.36], [-0.12, 8.66, 33.96], [4.02, 5.36, 33.96], [4.02, 5.36, 31.56], [-0.12, 8.66, 31.56], [-0.09, 8.69, 29.13], [4.01, 5.35, 29.15], [3.98, 5.31, 26.68], [-0.02, 8.87, 26.52], [-1.16, 5.36, 43.53], [-2.2, 7.56, 43.5], [-2.2, 7.56, 41.16], [-1.16, 5.36, 41.15], [-1.16, 5.36, 38.77], [-2.2, 7.56, 38.77], [-2.2, 7.56, 36.36], [-1.16, 5.36, 36.36], [-1.16, 5.36, 33.96], [-2.2, 7.56, 33.96], [-2.2, 7.56, 31.56], [-1.16, 5.36, 31.56], [-1.15, 5.36, 29.17], [-2.17, 7.61, 29.19], [-2.23, 7.64, 26.88], [-1.2, 5.51, 26.95]], "relaxed_positions_A": [[-0.13, 6.24, 7.1], [2.46, 4.78, 7.1], [-1.93, 6.45, 6.87], [0.66, 4.57, 6.87], [-0.0, 9.17, 8.42], [-2.59, 7.37, 8.42], [3.23, 3.68, 8.46], [0.64, 1.84, 8.46], [-0.01, 6.42, 10.07], [2.59, 4.6, 10.07], [-1.96, 6.44, 10.05], [0.63, 4.58, 10.05], [-0.0, 9.19, 11.64], [-2.59, 7.35, 11.64], [3.23, 3.67, 11.64], [0.64, 1.84, 11.64], [-0.0, 6.43, 13.23], [2.59, 4.59, 13.23], [-1.95, 6.43, 13.23], [0.64, 4.59, 13.23], [-0.0, 9.19, 14.82], [-2.59, 7.35, 14.82], [3.23, 3.67, 14.82], [0.64, 1.84, 14.82], [-0.0, 6.43, 16.42], [2.59, 4.59, 16.42], [-1.95, 6.43, 16.42], [0.64, 4.59, 16.42], [-0.0, 9.19, 18.01], [-2.59, 7.35, 18.01], [3.23, 3.67, 18.01], [0.64, 1.84, 18.01], [0.01, 6.44, 19.6], [2.6, 4.6, 19.6], [-1.94, 6.42, 19.57], [0.65, 4.6, 19.57], [-0.0, 9.19, 21.24], [-2.6, 7.36, 21.11], [3.23, 3.69, 21.19], [0.63, 1.81, 21.18], [0.03, 6.44, 22.77], [2.63, 4.63, 22.82], [-1.95, 6.42, 22.71], [0.68, 4.63, 22.65], [-0.09, 8.87, 24.5], [-2.78, 7.57, 23.94], [3.24, 3.65, 24.36], [0.6, 1.95, 24.3], [-0.13, 0.73, 7.1], [-2.72, 4.78, 7.1], [3.25, 6.45, 6.87], [0.66, 10.09, 6.87], [-0.0, 3.65, 8.42], [2.59, 7.37, 8.42], [-1.95, 3.68, 8.46], [0.64, 7.35, 8.46], [-0.01, 0.91, 10.07], [-2.6, 4.6, 10.07], [3.22, 6.44, 10.05], [0.63, 10.09, 10.05], [-0.0, 3.67, 11.64], [2.59, 7.35, 11.64], [-1.95, 3.67, 11.64], [0.64, 7.35, 11.64], [-0.0, 0.92, 13.23], [-2.59, 4.59, 13.23], [3.23, 6.43, 13.23], [0.64, 10.11, 13.23], [-0.0, 3.67, 14.82], [2.59, 7.35, 14.82], [-1.95, 3.67, 14.82], [0.64, 7.35, 14.82], [-0.0, 0.92, 16.42], [-2.59, 4.59, 16.42], [3.23, 6.43, 16.42], [0.64, 10.11, 16.42], [-0.0, 3.67, 18.01], [2.59, 7.35, 18.01], [-1.95, 3.67, 18.01], [0.64, 7.35, 18.01], [-0.01, 0.91, 19.59], [-2.6, 4.58, 19.6], [3.23, 6.44, 19.62], [0.63, 10.1, 19.62], [-0.0, 3.66, 21.11], [2.59, 7.36, 21.23], [-1.96, 3.68, 21.19], [0.64, 7.36, 21.17], [-0.03, 0.87, 22.83], [-2.65, 4.61, 22.8], [3.23, 6.46, 22.87], [0.6, 10.06, 22.92], [-0.18, 3.6, 23.94], [2.59, 7.48, 24.47], [-1.96, 3.78, 24.37], [0.72, 7.18, 24.36], [2.99, 7.56, 43.55], [-3.23, 4.25, 43.52], [-3.23, 4.25, 41.18], [2.99, 7.56, 41.17], [2.99, 7.56, 38.79], [-3.23, 4.25, 38.79], [-3.23, 4.25, 36.39], [2.99, 7.56, 36.39], [2.99, 7.56, 33.98], [-3.23, 4.25, 33.98], [-3.23, 4.25, 31.58], [2.99, 7.56, 31.58], [2.97, 7.54, 29.2], [-3.2, 4.19, 29.16], [-3.1, 4.44, 26.65], [2.99, 7.33, 26.4], [-4.27, 6.45, 43.55], [-0.12, 3.14, 43.52], [-0.12, 3.15, 41.18], [-4.27, 6.45, 41.17], [-4.27, 6.45, 38.79], [-0.12, 3.15, 38.79], [-0.12, 3.15, 36.39], [-4.27, 6.45, 36.39], [-4.27, 6.45, 33.98], [-0.12, 3.15, 33.98], [-0.12, 3.15, 31.58], [-4.27, 6.45, 31.58], [-4.26, 6.42, 29.22], [-0.16, 3.1, 29.18], [-0.07, 2.98, 26.81], [-4.22, 6.43, 27.0], [1.95, 4.25, 43.55], [0.92, 6.45, 43.52], [0.92, 6.45, 41.18], [1.95, 4.25, 41.17], [1.95, 4.25, 38.79], [0.92, 6.45, 38.79], [0.92, 6.45, 36.39], [1.95, 4.25, 36.39], [1.95, 4.25, 33.98], [0.92, 6.45, 33.98], [0.92, 6.45, 31.58], [1.95, 4.25, 31.58], [1.93, 4.26, 29.21], [0.92, 6.51, 29.17], [0.84, 6.33, 26.67], [1.85, 4.22, 26.98], [-0.12, 8.66, 43.55], [4.03, 5.35, 43.52], [4.03, 5.35, 41.18], [-0.12, 8.66, 41.17], [-0.12, 8.66, 38.79], [4.03, 5.35, 38.79], [4.03, 5.35, 36.39], [-0.12, 8.66, 36.39], [-0.12, 8.66, 33.98], [4.03, 5.35, 33.98], [4.03, 5.35, 31.58], [-0.12, 8.66, 31.58], [-0.09, 8.68, 29.17], [4.01, 5.34, 29.16], [3.98, 5.3, 26.72], [-0.01, 8.87, 26.53], [-1.16, 5.35, 43.55], [-2.19, 7.55, 43.52], [-2.19, 7.56, 41.18], [-1.16, 5.35, 41.17], [-1.16, 5.35, 38.79], [-2.19, 7.56, 38.79], [-2.19, 7.56, 36.39], [-1.16, 5.35, 36.39], [-1.16, 5.35, 33.98], [-2.19, 7.56, 33.98], [-2.19, 7.56, 31.58], [-1.16, 5.35, 31.58], [-1.15, 5.35, 29.19], [-2.16, 7.61, 29.2], [-2.23, 7.62, 26.89], [-1.19, 5.5, 26.96]], "largest_force_eV_per_A": 0.009}, "run_times": ["structure search with the learned potential PET-MAD and D3 (176 atoms): 326 s on 16 vCPUs (AMD EPYC).", "r²SCAN+rVV10 potentials and edges of a bulk crystal in our DFT code, 2 runs (2 to 4 atoms): 4 to 6 s each on 16 vCPUs (AMD EPYC, Intel Xeon).", "HSE06 band edges of a bulk crystal in our DFT code, 2 runs (2 to 4 atoms): 9 s each on 16 vCPUs (AMD EPYC, Intel Xeon).", "r²SCAN+rVV10 relaxation of a slab in our DFT code, 3 runs (80 to 176 atoms): 26 to 379 s each on 16 vCPUs (AMD EPYC, Intel Xeon).", "r²SCAN+rVV10 single point of a slab in our DFT code, 3 runs (80 to 176 atoms): 41 to 294 s each on 16 vCPUs (AMD EPYC)."]}